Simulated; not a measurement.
{"property": "energy of a planar fault", "host": "InP", "host_structure": "zinc-blende", "fault": "antiphase boundary on (1 1 0)", "condition": "10×10²⁰ free holes per cm³", "series": ["The antiphase boundary on (1 1 0) in zinc-blende InP, by free carriers"], "definition": "The energy is the excess over the perfect crystal, for each unit of the fault's area. The two elements change places across the boundary, so that as built like atoms bond, as many of each. As it relaxed, its two sides moved 0.5 Å sideways from the ideal structure's. The carriers have a uniform background of opposite charge in place of dopants, in the neutral crystal's lattice. The smearing weakens their binding, and a deep level can draw only on the carriers of this short cell.", "method": "r²SCAN, with plane waves and PAW, in a periodic cell of 56 atoms with no vacuum, and two boundaries in its 58 Å. Its structure was searched for in the unstrained neutral crystal. The learned potential PET-MAD relaxed 4 shaken starts, and 4 in cells doubled in the plane. r²SCAN relaxed the ideal structure, the potential's lowest and a shake of the best, with the atoms and the cell's third vector free. No atom was added or removed. The best was then shaken and relaxed again with the free carriers, so a quite different form that this favours would be missed. The plane waves faded out smoothly about a cutoff of 360 eV, with Gaussian smearing of 0.1 eV, and energies are taken to zero width. It was relaxed on 12×9×1 k-points, and its energy is on 24×17×2. The DFT code's search for lower electronic states ran on each final structure, on the coarser mesh, and included magnetic ones. HSE06, PBEsol and LDA repeated it as single points on r²SCAN's structures, at 300, 300 and 300 eV. The structures were scaled by 0.995 for PBEsol and 0.987 for LDA, which brings the pure host to that functional's own volume. HSE06 took the coarser mesh, and its energies add r²SCAN's change from that to the finer one. There is no spin–orbit coupling, and no vibration or temperature. Neighbours are listed out to 3.12 Å, or to 1.22 times the nearest one's distance if that is more.", "known_errors": "Boundaries of this sort haven't been checked against measurements. Cells half as long again moved 14 faults' energies by 1.2 mJ/m² (0.5%) on average, and at most by 9 (2.5%). A search with about three times the starts changed none of 19 boundaries drawn at random. The effect of strain or of carriers hasn't been checked against measurements.", "fault_energy_mJ_per_m2": {"r2SCAN": 335, "HSE06": 304, "PBEsol": 271, "LDA": 271}, "agreement": "The methods agree on the sign. They span 64, or 22% of their mean size.", "at_the_fault_r2SCAN": {"energy_for_each_cell_of_the_plane_meV": 516.2, "area_of_that_cell_ang2": 24.67, "on_the_coarser_mesh_mJ_per_m2": 336, "expansion_along_the_normal_ang": -0.02, "nearest_inequivalent_atoms": [{"element": "In", "height_ang": -5.27, "neighbours_ang": "1 P at 2.535, 2 P at 2.553, 1 P at 2.572", "bader_charge_e": 0.98}, {"element": "P", "height_ang": -5.18, "neighbours_ang": "3 In at 2.552, 1 In at 2.586", "bader_charge_e": -0.94}, {"element": "P", "height_ang": -3.16, "neighbours_ang": "1 In at 2.535, 2 In at 2.550, 1 In at 2.572", "bader_charge_e": -0.94}, {"element": "In", "height_ang": -3.12, "neighbours_ang": "3 P at 2.550, 1 P at 2.649", "bader_charge_e": 0.98}, {"element": "In", "height_ang": -1.04, "neighbours_ang": "1 P at 2.535, 2 P at 2.581, 1 In at 2.771", "bader_charge_e": 0.71}, {"element": "P", "height_ang": -0.97, "neighbours_ang": "1 P at 2.197, 2 In at 2.581, 1 In at 2.649", "bader_charge_e": -0.62}]}, "perfect_crystal_r2SCAN": {"space_group": "F-43m (216)", "unstrained_cell_to_which_the_indices_refer": {"a_ang": 5.907, "b_ang": 5.907, "c_ang": 5.907, "alpha": 90.0, "beta": 90.0, "gamma": 90.0}, "bulk_modulus_at_fixed_shape_and_sites_GPa": 68, "unstrained_gap_eV": 1.03, "atoms": [{"element": "In", "neighbours_ang": "4 P at 2.558", "bader_charge_e": 0.99}, {"element": "P", "neighbours_ang": "4 In at 2.558", "bader_charge_e": -0.94}]}, "structure_r2SCAN": {"space_group": "Pnnm (58)", "cell_ang": [[4.177, 0.0, 0.0], [0.0, 5.907, 0.0], [0.0, 0.0, 58.436]], "atoms_ang": ["In 2.088 3.180 1.061", "P -0.001 4.656 1.076", "In -0.001 0.228 3.159", "P 2.088 1.702 3.151", "In 2.088 3.187 5.221", "P -0.001 4.659 5.259", "In -0.001 0.236 7.334", "P 2.088 1.706 7.318", "In 2.088 3.205 9.361", "P -0.001 4.670 9.458", "In -0.001 0.280 11.509", "P 2.088 1.743 11.476", "In 2.088 3.134 13.595", "P -0.001 4.649 13.667", "P -0.001 -0.215 15.601", "In 2.088 1.300 15.673", "P 2.088 2.692 17.792", "In -0.001 4.155 17.759", "P -0.001 -0.235 19.810", "In 2.088 1.229 19.907", "P 2.088 2.729 21.950", "In -0.001 4.199 21.935", "P -0.001 -0.224 24.009", "In 2.088 1.248 24.047", "P 2.088 2.733 26.117", "In -0.001 4.207 26.109", "P -0.001 -0.221 28.193", "In 2.088 1.255 28.207", "P 2.088 2.732 30.293", "In -0.001 4.208 30.279", "P -0.001 -0.221 32.369", "In 2.088 1.254 32.377", "P 2.088 2.729 34.477", "In -0.001 4.202 34.439", "P -0.001 -0.224 36.536", "In 2.088 1.245 36.551", "P 2.088 2.718 38.676", "In -0.001 4.183 38.579", "P -0.001 -0.261 40.694", "In 2.088 1.202 40.727", "P 2.088 2.739 42.885", "In -0.001 4.254 42.813", "In -0.001 0.181 44.891", "P 2.088 1.696 44.819", "In 2.088 3.233 46.977", "P -0.001 4.696 47.010", "In -0.001 0.252 49.125", "P 2.088 1.717 49.028", "In 2.088 3.190 51.152", "P -0.001 4.659 51.168", "In -0.001 0.233 53.265", "P 2.088 1.706 53.227", "In 2.088 3.181 55.327", "P -0.001 4.656 55.335", "In -0.001 0.226 57.425", "P 2.088 1.703 57.410"]}, "notes_on_the_results": {"doubts": ["In HSE06 the DFT code warned of excitonic_instability. That is a numerical caution on a cell with little or no gap, and not a finding."]}, "run_times": ["r²SCAN relaxation of the perfect crystal, in the DFT code (2 atoms): 7 s on 8 vCPUs (AMD EPYC).", "a search of a boundary's structures on the learned potential PET-MAD (56 atoms): 46 s on 16 vCPUs (AMD EPYC).", "r²SCAN relaxation of a fault, with single points of it and of the perfect crystal, in the DFT code (56 atoms): 453 s on 16 vCPUs (AMD EPYC).", "r²SCAN relaxation of a fault under its strain or carriers, with single points of it and of the perfect crystal, in the DFT code, in which at least one calculation stopped for want of memory (56 atoms): 1,432 s on 16 vCPUs (AMD EPYC).", "HSE06 single points on r²SCAN's structures, in the DFT code (56 atoms): 506 s on 32 vCPUs (AMD EPYC).", "PBEsol search for the perfect crystal's volume, in the DFT code (2 atoms): 4 s on 8 vCPUs (AMD EPYC).", "PBEsol single points on r²SCAN's structures, in the DFT code (56 atoms): 627 s on 32 vCPUs (AMD EPYC).", "LDA search for the perfect crystal's volume, in the DFT code (2 atoms): 4 s on 8 vCPUs (AMD EPYC).", "LDA single points on r²SCAN's structures, in the DFT code (56 atoms): 150 s on 32 vCPUs (AMD EPYC)."]}